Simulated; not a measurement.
{"material": "Cmcm YBO₃(100) on I-42m Ag₂ZnSnS₄(103)", "family": "junctions of semiconductors and insulators", "design": {"substrate": "Ag2ZnSnS4", "film": "YBO3", "fit": 1}, "method": "One abrupt interface between two stoichiometric slabs in vacuum, at 0 K, with the film strained to the substrate. Indices are on the axes of each space group's standard setting. Each crystal was relaxed beforehand in r²SCAN+rVV10 in VASP. The learned potential PET-MAD ranked its faces and endings, and with D3 chose the arrangement, and but for magnetic metals and some other magnets set the film's thinning and inner displacements and each slab's far face, which DFT holds as they are. r²SCAN+rVV10 in our DFT code (PAW, 480 eV, dipole correction) relaxed up to 6 Å on each side of the interface, and the same atoms of each slab alone, for up to three pairs of endings. The values are those of the pair with the highest work of separation less the cost of its two cuts, which is the potential's less what the bare slabs gain in DFT. That pair's bare film is then compared, by its shape, with a table, made once beforehand, of the substrates that this library's calculations relaxed for the same cut of its face. Here the most like of them lies clearly above the lowest in a cell that tiles this one, of those with no more paired anions. So the film is also started from that lowest slab, strained to fit, and relaxed and run in the same way as the search's. It ends 0.17 J/m² lower, so the work of separation, the film's bare levels and the dipole are that film's. The field that carries the film's band edges to the interface in the joined cell is still fitted with the search's own film. Band edges are those of the unstrained bulk crystals in HSE06, plus any spin–orbit shift, lined up by the atoms' potentials in each slab's middle, and followed to the interface along any field there. The spin–orbit shifts of Ag₂ZnSnS₄ and YBO₃ are from r²SCAN in VASP.", "check_against_measurements": {"summary": "The valence offsets were compared with published measurements on 103 pairs, whatever face was measured, and the conduction offsets on 40, many of them derived from measured gaps. They were 0.91 and 0.93 eV off (root mean square). Half of the valence offsets were within 0.38 eV, but 19 missed by over 1 eV, and the worst by 3.9 eV. Sorted afterwards, those with a face that is said to be made neutral by a partly filled plane, or with a warning of a field, did no better than predicting no change, and those with a gap of over 6 eV were about 1.2 eV off. The work and the dipole are unchecked. About a fifth of the library was added after this comparison: most of its magnets, ordered alloys and semimetals, every crystal of over 24 atoms, and those with Pr, Nd or a noble gas.", "properties": {"valence offset": {"bar": "missed, with a mean error in a change of 0.92 eV, against a bar of 0.35 and 1.76 for predicting no change", "least_change_taken_as_resolved": "0.95 eV"}, "conduction offset": {"bar": "missed, with a mean error in a change of 0.70 eV, against a bar of 0.35 and 1.42 for predicting no change", "least_change_taken_as_resolved": "0.95 eV"}}}, "known_limit": "Our DFT code often warns that a k-mesh, which is shifted off Γ, lacks the crystal's symmetry. For 107 bulk crystals with that warning, the HSE06 gaps were within 0.1 eV of VASP's. Its effect on the slabs is untested.", "warnings": ["Only those faces of YBO₃ that have small cells were tried, so it may have one of lower energy.", "Nothing tests how far the two crystals would react in time, or whether this interface could be grown. Other faces, endings or oxygen contents can give very different values."], "caution": "Some of these results are doubtful; see the notes after them.", "substrate": {"formula": "Ag2ZnSnS4", "space_group": "I-42m", "lattice_lengths_A": [5.451, 5.451, 12.152], "face": "(103)", "cells_in_the_ending": 1, "outer_planes_before_relaxing": "Ag, S at 0.5 Å, Zn at 0.8 Å, S at 1.1 Å", "on_the_relaxed_bare_face": "each element's outermost atom lies at a depth of 0.0 Å for S, 0.2 Å for Ag, 0.9 Å for Zn and 2.0 Å for Sn", "hse06_gap_eV": 1.32, "r2scan_rvv10_gap_without_spin_orbit_coupling_eV": 0.64, "spin_orbit_coupling_included": true, "bare_ionisation_energy_eV": 6.03, "bare_electron_affinity_eV": 4.7}, "film": {"formula": "YBO3", "space_group": "Cmcm", "lattice_lengths_A": [11.308, 6.519, 8.816], "face": "(100)", "cells_in_the_ending": 1, "outer_planes_before_relaxing": "Y₂O₄, B₂O₂ at 0.7 Å, Y₂B₂O₆ at 2.0 Å", "on_the_relaxed_bare_face": "each element's outermost atom lies at a depth of 0.0 Å for O, 0.3 Å for Y and 0.4 Å for B", "note": "The lattice lengths are the unstrained crystal's, and the bare levels the strained film's.", "hse06_gap_eV": 7.12, "r2scan_rvv10_gap_without_spin_orbit_coupling_eV": 5.88, "spin_orbit_coupling_included": true, "bare_ionisation_energy_eV": 7.23, "bare_electron_affinity_eV": 0.12}, "fit": "2 cells of YBO₃(100) on 2 of Ag₂ZnSnS₄(103), with [01-1] along [3-1-1], in 111.0 Å² and 352 atoms; the film is strained by +0.8% and −4.2% in the plane and +1.8% along its normal", "values": {"valence_offset_eV": -2.34, "conduction_offset_eV": 3.45, "work_of_separation_J_per_m2": 0.94, "shortest_distance_across_A": 1.95, "interface_dipole_eV": -1.13, "alignment": "straddling (type I), with the lower conduction edge in Ag₂ZnSnS₄ and the higher valence edge in Ag₂ZnSnS₄"}, "standard_errors": {}, "definitions": {"valence_offset_eV": "The film's valence edge less the substrate's.", "conduction_offset_eV": "The film's conduction edge less the substrate's.", "work_of_separation_J_per_m2": "The energy to part the interface into two relaxed slabs, with the film still strained.", "shortest_distance_across_A": "The shortest distance between an atom of the substrate and one of the film.", "interface_dipole_eV": "How far joining raises the film's levels against the substrate's, from where a common vacuum level puts them."}, "search": ["the learned potential PET-MAD, with D3's dispersion, relaxed 32 placings of 2 pairs of endings, and has a work of separation of 1.12 J/m² for this one, against its own bare slabs", "Ag₂ZnSnS₄ ends, before relaxing and in one cell of its face, in Ag, S at 0.5 Å, Zn at 0.8 Å, S at 1.1 Å", "YBO₃ ends, before relaxing and in one cell of its face, in Y₂O₄, B₂O₂ at 0.7 Å, Y₂B₂O₆ at 2.0 Å"], "other_endings": ["with Ag₂ZnSnS₄ ending in SnS, S at 0.6 Å, Ag at 1.1 Å, S at 1.6 Å, the search's own cells rank 0.04 J/m² behind in the same DFT, and that pair was taken no further"], "bonding": "shortest distance across 1.95 Å (O–Zn, the film's atom first); contacts within 1.17 times their covalent radii and 0.7 Å of both atoms' shortest: O–Zn 2.7 per nm² at 1.95–2.01 Å, O–Ag 2.7 per nm² at 2.22–2.46 Å, Y–S 5.4 per nm² at 2.83–3.37 Å", "structure": {"cell_A": [[2.725, 10.186, 0.0], [-10.901, 0.0, 0.0], [0.0, 0.0, 60.48]], "symbols": "S Sn S Ag S Zn S Ag S Sn S Ag S Zn S Ag S Sn S Ag S Zn S Ag S Sn S Ag S Zn S Ag S Sn S Ag S Zn S Ag S Sn S Ag S Zn S Ag S Sn S Ag S Zn S Ag S Sn S Ag S Zn S Ag S Sn S Ag S Zn S Ag S Sn S Ag S Zn S Ag S Sn S Ag S Zn S Ag S Sn S Ag S Zn S Ag S Sn S Ag S Zn S Ag S Sn S Ag S Zn S Ag O O O O Y Y B B O O Y Y B B O O O O O O O O B B Y Y O O O O O O O O Y Y B B O O Y Y B B O O O O O O O O B B Y Y O O O O O O O O Y Y B B O O Y Y B B O O O O O O O O B B Y Y O O O O O O O O Y Y B B O O Y Y B B O O O O O O O O B B Y Y O O O O O O O O Y Y B B O O Y Y B B O O O O O O O O B B Y Y O O O O O O O O Y Y B B O O Y Y B B O O O O O O O O B B Y Y O O O O O O O O Y Y B B O O Y Y B B O O O O O O O O B B Y Y O O O O O O O O Y Y B B O O Y Y B B O O O O O O O O B B Y Y O O O O", "substrate_atoms": 112, "positions_from_the_learned_potential_A": [[-1.47, 4.01, 7.88], [-5.86, 2.15, 8.76], [-1.2, 0.05, 8.13], [-3.05, 8.39, 9.45], [-4.22, 6.18, 9.34], [-2.79, 4.42, 9.73], [-3.94, 2.34, 10.18], [-2.45, 0.23, 10.34], [-6.74, 8.51, 11.17], [-5.44, 6.47, 11.38], [-1.44, 4.55, 11.68], [-5.48, 2.52, 12.2], [-1.33, 0.4, 12.68], [-2.72, 8.68, 13.02], [-4.05, 6.78, 13.35], [-2.73, 4.69, 13.83], [-4.12, 2.64, 14.36], [-2.73, 0.69, 14.65], [-6.85, 8.92, 14.94], [-5.45, 6.87, 15.46], [-1.33, 4.77, 15.94], [-5.45, 2.87, 16.27], [-1.33, 0.97, 16.6], [-2.73, 9.06, 17.09], [-4.12, 7.02, 17.61], [-2.73, 5.06, 17.9], [-4.12, 3.11, 18.19], [-2.73, 1.06, 18.71], [-6.78, 9.15, 19.19], [-5.45, 7.25, 19.52], [-6.78, 5.35, 19.85], [-5.45, 3.25, 20.34], [-1.4, 1.2, 20.86], [-2.73, 9.44, 21.15], [-4.12, 7.48, 21.44], [-2.73, 5.44, 21.96], [-4.05, 3.34, 22.45], [-2.73, 1.44, 22.78], [-6.78, 9.72, 23.11], [-5.45, 7.62, 23.59], [-6.85, 5.58, 24.11], [-5.45, 3.62, 24.4], [-1.39, 1.67, 24.7], [-2.65, 9.93, 25.27], [-3.95, 7.73, 25.6], [-2.68, 5.83, 26.04], [-3.82, 3.79, 26.22], [-2.08, 1.62, 27.2], [-6.68, 9.84, 27.36], [-5.43, 7.78, 27.49], [-6.74, 5.77, 27.82], [-5.26, 3.23, 28.02], [-0.5, 1.83, 29.23], [-6.93, 0.23, 29.91], [-4.47, 8.09, 29.64], [-2.74, 2.98, 29.59], [-6.92, 4.01, 7.88], [-0.41, 2.15, 8.76], [-6.65, 0.05, 8.13], [-8.5, 8.39, 9.45], [1.23, 6.18, 9.34], [-8.24, 4.42, 9.73], [-9.39, 2.34, 10.18], [-7.9, 0.23, 10.34], [-1.29, 8.51, 11.17], [0.01, 6.47, 11.38], [-6.89, 4.55, 11.68], [-0.03, 2.52, 12.2], [-6.78, 0.4, 12.68], [-8.17, 8.68, 13.02], [1.4, 6.78, 13.35], [-8.18, 4.69, 13.83], [-9.57, 2.64, 14.36], [-8.18, 0.69, 14.65], [-1.4, 8.92, 14.94], [0.0, 6.87, 15.46], [-6.78, 4.77, 15.94], [0.0, 2.87, 16.27], [-6.78, 0.97, 16.6], [-8.18, 9.06, 17.09], [1.33, 7.02, 17.61], [-8.18, 5.06, 17.9], [-9.57, 3.11, 18.19], [-8.18, 1.06, 18.71], [-1.33, 9.15, 19.19], [0.0, 7.25, 19.52], [-1.33, 5.35, 19.85], [0.0, 3.25, 20.34], [-6.85, 1.2, 20.86], [-8.18, 9.44, 21.15], [1.33, 7.48, 21.44], [-8.18, 5.44, 21.96], [-9.5, 3.34, 22.45], [-8.18, 1.44, 22.78], [-1.33, 9.72, 23.11], [0.0, 7.62, 23.59], [-1.4, 5.58, 24.11], [0.0, 3.62, 24.4], [-6.9, 1.7, 24.72], [-8.15, 9.86, 25.29], [1.43, 7.72, 25.68], [-8.25, 5.74, 26.01], [-9.59, 3.89, 26.41], [-8.02, 1.9, 27.01], [-4.09, 0.06, 27.36], [-0.2, 8.19, 27.42], [-1.61, 6.31, 28.03], [-0.42, 4.19, 28.36], [-7.07, 2.41, 29.28], [-7.88, 9.55, 29.25], [0.99, 8.37, 29.51], [-8.72, 6.2, 29.2], [-7.52, 2.37, 52.6], [-5.5, 3.9, 52.53], [0.42, 3.18, 52.59], [-1.6, 1.67, 52.54], [-3.55, 2.78, 52.22], [-0.14, 5.33, 52.25], [-0.73, 2.63, 51.99], [-6.37, 2.93, 51.99], [-1.69, 3.87, 51.77], [-5.4, 1.69, 51.77], [-1.51, 0.23, 50.69], [-9.0, 2.78, 50.79], [-9.02, 6.17, 50.47], [-6.25, 9.57, 50.48], [-6.8, 3.4, 50.58], [-0.3, 2.16, 50.58], [-7.6, 6.38, 50.48], [-7.68, 9.37, 50.49], [-8.38, 0.69, 50.49], [1.28, 4.87, 50.49], [-5.48, 1.79, 49.3], [-1.62, 3.78, 49.3], [-6.43, 2.98, 49.16], [-0.67, 2.58, 49.16], [-3.55, 2.78, 48.53], [-0.14, 5.33, 48.5], [0.51, 3.03, 48.52], [-1.44, 1.57, 48.55], [-7.61, 2.53, 48.52], [-5.66, 4.0, 48.55], [1.24, 5.05, 46.79], [-7.72, 6.54, 46.79], [-8.34, 0.51, 46.8], [-7.56, 9.2, 46.79], [-1.51, 0.23, 46.75], [-9.0, 2.78, 46.77], [-9.53, 0.05, 46.16], [-8.47, 5.51, 46.16], [-10.48, 1.22, 46.01], [-7.53, 4.34, 46.01], [-3.55, 2.78, 44.78], [-0.14, 5.33, 44.78], [-6.99, 3.66, 44.78], [-0.12, 1.9, 44.78], [-8.86, 5.97, 44.78], [-6.42, 9.77, 44.78], [-5.56, 3.86, 44.78], [-1.54, 1.7, 44.78], [0.45, 3.21, 44.78], [-7.55, 2.35, 44.78], [-7.53, 4.34, 43.54], [-10.48, 1.22, 43.55], [-8.47, 5.51, 43.39], [-9.53, 0.05, 43.39], [-1.51, 0.23, 42.81], [-9.0, 2.78, 42.79], [-8.34, 0.51, 42.76], [-7.56, 9.2, 42.77], [1.24, 5.05, 42.76], [-7.72, 6.54, 42.77], [-7.62, 2.51, 41.04], [-5.67, 4.0, 41.03], [0.52, 3.05, 41.04], [-1.43, 1.56, 41.03], [-3.55, 2.78, 40.99], [-0.14, 5.33, 41.01], [-0.68, 2.6, 40.41], [-6.42, 2.96, 40.41], [-1.62, 3.76, 40.25], [-5.48, 1.8, 40.25], [-1.51, 0.23, 39.02], [-9.0, 2.78, 39.02], [-9.03, 6.21, 39.02], [-6.25, 9.54, 39.02], [-6.81, 3.43, 39.02], [-0.29, 2.13, 39.02], [-7.6, 6.41, 39.02], [-7.68, 9.34, 39.02], [-8.41, 0.66, 39.02], [1.31, 4.9, 39.02], [-5.48, 1.8, 37.79], [-1.62, 3.76, 37.79], [-6.42, 2.96, 37.64], [-0.68, 2.6, 37.64], [-3.55, 2.78, 37.05], [-0.14, 5.33, 37.03], [0.52, 3.05, 37.0], [-1.43, 1.56, 37.01], [-7.62, 2.51, 37.0], [-5.67, 4.0, 37.01], [1.29, 5.07, 35.34], [-7.69, 6.57, 35.21], [-8.33, 0.47, 35.25], [-7.6, 9.23, 35.28], [-1.5, 0.24, 35.25], [-9.0, 2.82, 35.28], [-9.55, 0.05, 34.65], [-8.47, 5.52, 34.65], [-10.46, 1.25, 34.52], [-7.51, 4.35, 34.49], [-3.58, 2.8, 33.22], [-0.17, 5.32, 33.02], [-6.97, 3.66, 33.28], [-0.07, 1.95, 33.31], [-8.89, 5.93, 33.25], [-6.47, 9.75, 33.24], [-5.55, 3.9, 33.26], [-1.51, 1.77, 33.28], [0.53, 3.24, 33.28], [-7.55, 2.36, 33.27], [-7.48, 4.31, 32.04], [-10.46, 1.27, 32.09], [-8.42, 5.48, 31.88], [-9.54, 0.09, 31.88], [-1.56, 0.37, 31.45], [-8.97, 2.79, 31.32], [-8.34, 0.57, 31.31], [-7.6, 9.33, 31.16], [-9.56, 5.0, 31.16], [-7.6, 6.52, 31.33], [-0.7, 7.47, 52.6], [1.31, 8.99, 52.53], [-3.67, 8.27, 52.59], [-5.69, 6.76, 52.54], [-7.64, 7.87, 52.22], [-6.96, 0.23, 52.25], [-4.82, 7.72, 51.99], [0.45, 8.03, 51.99], [-5.78, 8.96, 51.77], [1.41, 6.79, 51.77], [-5.59, 5.33, 50.69], [-2.19, 7.87, 50.79], [-4.94, 1.08, 50.47], [-2.16, 4.48, 50.48], [0.01, 8.5, 50.58], [-4.39, 7.25, 50.58], [-3.51, 1.28, 50.48], [-3.59, 4.27, 50.49], [-1.56, 5.78, 50.49], [-2.81, 9.97, 50.49], [1.33, 6.88, 49.3], [-5.71, 8.87, 49.3], [0.38, 8.08, 49.16], [-4.75, 7.67, 49.16], [-7.64, 7.87, 48.53], [-6.96, 0.23, 48.5], [-3.58, 8.13, 48.52], [-5.53, 6.66, 48.55], [-0.79, 7.62, 48.52], [1.16, 9.09, 48.55], [-2.85, 10.15, 46.79], [-3.63, 1.45, 46.79], [-1.53, 5.6, 46.8], [-3.47, 4.11, 46.79], [-5.6, 5.33, 46.75], [-2.19, 7.87, 46.77], [-2.72, 5.14, 46.16], [-4.38, 0.42, 46.16], [-3.66, 6.31, 46.01], [-0.71, 9.44, 46.01], [-7.64, 7.87, 44.78], [-6.96, 0.23, 44.78], [-0.17, 8.75, 44.78], [-4.2, 6.99, 44.78], [-4.77, 0.88, 44.78], [-2.33, 4.68, 44.78], [1.26, 8.95, 44.78], [-5.63, 6.79, 44.78], [-3.64, 8.3, 44.78], [-0.74, 7.44, 44.78], [-0.71, 9.44, 43.54], [-3.66, 6.31, 43.55], [-4.38, 0.42, 43.39], [-2.72, 5.15, 43.39], [-5.59, 5.33, 42.81], [-2.19, 7.87, 42.79], [-1.53, 5.6, 42.76], [-3.47, 4.11, 42.77], [-2.85, 10.15, 42.76], [-3.63, 1.45, 42.77], [-0.81, 7.6, 41.04], [1.14, 9.09, 41.03], [-3.57, 8.15, 41.04], [-5.51, 6.66, 41.03], [-7.64, 7.87, 40.99], [-6.96, 0.23, 41.01], [-4.77, 7.69, 40.41], [0.39, 8.06, 40.41], [-5.71, 8.86, 40.25], [1.33, 6.89, 40.25], [-5.6, 5.33, 39.02], [-2.19, 7.87, 39.02], [-4.94, 1.11, 39.02], [-2.16, 4.45, 39.02], [0.0, 8.52, 39.02], [-4.38, 7.23, 39.02], [-3.51, 1.31, 39.02], [-3.59, 4.25, 39.02], [-1.59, 5.75, 39.02], [-2.78, 9.99, 39.02], [1.33, 6.89, 37.79], [-5.71, 8.86, 37.79], [0.39, 8.06, 37.64], [-4.77, 7.69, 37.64], [-7.64, 7.87, 37.05], [-6.96, 0.23, 37.03], [-3.57, 8.15, 37.0], [-5.51, 6.66, 37.01], [-0.81, 7.6, 37.0], [1.14, 9.09, 37.01], [-2.84, 10.16, 35.29], [-3.61, 1.45, 35.25], [-1.52, 5.59, 35.25], [-3.49, 4.12, 35.26], [-5.59, 5.34, 35.25], [-2.17, 7.86, 35.27], [-2.71, 5.14, 34.63], [-4.38, 0.42, 34.64], [-3.66, 6.32, 34.5], [-0.71, 9.43, 34.49], [-7.67, 7.86, 33.19], [-6.97, 0.23, 33.29], [-0.18, 8.76, 33.26], [-4.17, 7.02, 33.29], [-4.79, 0.87, 33.26], [-2.36, 4.67, 33.23], [1.25, 8.99, 33.24], [-5.61, 6.84, 33.25], [-3.56, 8.31, 33.26], [-0.74, 7.45, 33.23], [-0.72, 9.42, 32.04], [-3.67, 6.36, 32.05], [-4.36, 0.43, 31.87], [-2.75, 5.18, 31.83], [-5.6, 5.43, 31.41], [-2.15, 7.84, 31.33], [-1.57, 5.65, 31.23], [-3.61, 4.21, 31.21], [-2.81, 10.1, 31.24], [-3.55, 1.45, 31.32]], "relaxed_positions_A": [[-1.47, 4.01, 7.88], [-5.86, 2.15, 8.76], [-1.2, 0.05, 8.13], [-3.05, 8.39, 9.45], [-4.22, 6.18, 9.34], [-2.79, 4.42, 9.73], [-3.94, 2.34, 10.18], [-2.45, 0.23, 10.34], [-6.74, 8.51, 11.17], [-5.44, 6.47, 11.38], [-1.44, 4.55, 11.68], [-5.48, 2.52, 12.2], [-1.33, 0.4, 12.68], [-2.72, 8.68, 13.02], [-4.05, 6.78, 13.35], [-2.73, 4.69, 13.83], [-4.12, 2.64, 14.36], [-2.73, 0.69, 14.65], [-6.85, 8.92, 14.94], [-5.45, 6.87, 15.46], [-1.33, 4.77, 15.94], [-5.45, 2.87, 16.27], [-1.33, 0.97, 16.6], [-2.73, 9.06, 17.09], [-4.12, 7.02, 17.61], [-2.73, 5.06, 17.9], [-4.12, 3.11, 18.19], [-2.73, 1.06, 18.71], [-6.78, 9.15, 19.19], [-5.45, 7.25, 19.52], [-6.78, 5.35, 19.85], [-5.45, 3.25, 20.34], [-1.4, 1.2, 20.86], [-2.73, 9.44, 21.15], [-4.12, 7.48, 21.44], [-2.73, 5.44, 21.96], [-4.05, 3.34, 22.45], [-2.73, 1.44, 22.78], [-6.78, 9.72, 23.11], [-5.45, 7.62, 23.59], [-6.85, 5.58, 24.11], [-5.45, 3.62, 24.4], [-1.41, 1.69, 24.72], [-2.61, 9.99, 25.29], [-3.94, 7.77, 25.59], [-2.7, 5.84, 26.03], [-3.82, 3.79, 26.22], [-2.03, 1.61, 27.22], [-6.7, 9.84, 27.33], [-5.43, 7.79, 27.47], [-6.73, 5.77, 27.82], [-5.29, 3.25, 27.99], [-0.49, 1.86, 29.26], [-6.94, 0.23, 29.9], [-4.51, 8.09, 29.65], [-2.78, 2.99, 29.55], [-6.92, 4.01, 7.88], [-0.41, 2.15, 8.76], [-6.65, 0.05, 8.13], [-8.5, 8.39, 9.45], [1.23, 6.18, 9.34], [-8.24, 4.42, 9.73], [-9.39, 2.34, 10.18], [-7.9, 0.23, 10.34], [-1.29, 8.51, 11.17], [0.01, 6.47, 11.38], [-6.89, 4.55, 11.68], [-0.03, 2.52, 12.2], [-6.78, 0.4, 12.68], [-8.17, 8.68, 13.02], [1.4, 6.78, 13.35], [-8.18, 4.69, 13.83], [-9.57, 2.64, 14.36], [-8.18, 0.69, 14.65], [-1.4, 8.92, 14.94], [0.0, 6.87, 15.46], [-6.78, 4.77, 15.94], [0.0, 2.87, 16.27], [-6.78, 0.97, 16.6], [-8.18, 9.06, 17.09], [1.33, 7.02, 17.61], [-8.18, 5.06, 17.9], [-9.57, 3.11, 18.19], [-8.18, 1.06, 18.71], [-1.33, 9.15, 19.19], [0.0, 7.25, 19.52], [-1.33, 5.35, 19.85], [0.0, 3.25, 20.34], [-6.85, 1.2, 20.86], [-8.18, 9.44, 21.15], [1.33, 7.48, 21.44], [-8.18, 5.44, 21.96], [-9.5, 3.34, 22.45], [-8.18, 1.44, 22.78], [-1.33, 9.72, 23.11], [0.0, 7.62, 23.59], [-1.4, 5.58, 24.11], [0.0, 3.62, 24.4], [-6.91, 1.72, 24.73], [-8.18, 9.87, 25.25], [1.43, 7.71, 25.68], [-8.24, 5.73, 26.01], [-9.59, 3.88, 26.41], [-7.99, 1.88, 27.04], [-4.07, 0.08, 27.4], [-0.2, 8.19, 27.42], [-1.63, 6.32, 28.03], [-0.45, 4.19, 28.33], [-7.05, 2.42, 29.3], [-7.88, 9.57, 29.23], [1.0, 8.35, 29.52], [-8.76, 6.14, 29.17], [-7.52, 2.38, 52.58], [-5.5, 3.9, 52.52], [0.42, 3.18, 52.58], [-1.61, 1.67, 52.52], [-3.55, 2.78, 52.2], [-0.15, 5.33, 52.23], [-0.74, 2.63, 51.97], [-6.37, 2.94, 51.98], [-1.7, 3.87, 51.75], [-5.41, 1.7, 51.75], [-1.51, 0.24, 50.67], [-9.0, 2.78, 50.77], [-9.03, 6.18, 50.46], [-6.25, 9.58, 50.46], [-6.8, 3.41, 50.57], [-0.31, 2.16, 50.57], [-7.6, 6.38, 50.47], [-7.68, 9.37, 50.47], [-8.38, 0.69, 50.47], [1.27, 4.88, 50.47], [-5.48, 1.79, 49.29], [-1.62, 3.78, 49.29], [-6.44, 2.99, 49.15], [-0.67, 2.58, 49.15], [-3.55, 2.78, 48.52], [-0.15, 5.33, 48.49], [0.5, 3.04, 48.5], [-1.45, 1.57, 48.54], [-7.61, 2.53, 48.5], [-5.66, 4.0, 48.54], [1.23, 5.06, 46.78], [-7.72, 6.55, 46.77], [-8.34, 0.51, 46.78], [-7.56, 9.21, 46.77], [-1.51, 0.24, 46.73], [-9.0, 2.78, 46.75], [-9.54, 0.05, 46.15], [-8.47, 5.51, 46.15], [-10.48, 1.22, 46.0], [-7.53, 4.35, 46.0], [-3.56, 2.78, 44.76], [-0.15, 5.33, 44.76], [-6.99, 3.66, 44.76], [-0.12, 1.9, 44.76], [-8.86, 5.98, 44.76], [-6.43, 9.78, 44.76], [-5.56, 3.86, 44.76], [-1.55, 1.7, 44.76], [0.45, 3.21, 44.76], [-7.56, 2.35, 44.76], [-7.53, 4.35, 43.53], [-10.48, 1.22, 43.53], [-8.47, 5.51, 43.38], [-9.54, 0.06, 43.38], [-1.51, 0.24, 42.8], [-9.01, 2.78, 42.77], [-8.34, 0.51, 42.74], [-7.56, 9.2, 42.76], [1.23, 5.06, 42.75], [-7.72, 6.55, 42.76], [-7.62, 2.51, 41.02], [-5.68, 4.0, 41.01], [0.51, 3.06, 41.02], [-1.43, 1.57, 41.01], [-3.56, 2.78, 40.97], [-0.15, 5.33, 41.0], [-0.68, 2.6, 40.39], [-6.43, 2.97, 40.39], [-1.62, 3.77, 40.24], [-5.49, 1.8, 40.24], [-1.51, 0.24, 39.0], [-9.0, 2.78, 39.0], [-9.03, 6.21, 39.0], [-6.25, 9.54, 39.01], [-6.82, 3.43, 39.0], [-0.29, 2.14, 39.01], [-7.61, 6.41, 39.0], [-7.68, 9.34, 39.01], [-8.41, 0.66, 39.0], [1.3, 4.9, 39.0], [-5.49, 1.8, 37.77], [-1.62, 3.77, 37.77], [-6.43, 2.97, 37.62], [-0.68, 2.6, 37.62], [-3.55, 2.78, 37.04], [-0.15, 5.33, 37.01], [0.51, 3.06, 36.99], [-1.43, 1.56, 37.0], [-7.62, 2.51, 36.99], [-5.68, 4.0, 37.0], [1.28, 5.07, 35.32], [-7.7, 6.58, 35.2], [-8.33, 0.47, 35.24], [-7.6, 9.23, 35.26], [-1.51, 0.24, 35.23], [-9.0, 2.82, 35.26], [-9.55, 0.04, 34.64], [-8.47, 5.53, 34.63], [-10.46, 1.25, 34.51], [-7.51, 4.36, 34.48], [-3.58, 2.8, 33.21], [-0.17, 5.33, 33.02], [-6.98, 3.66, 33.27], [-0.08, 1.95, 33.3], [-8.89, 5.94, 33.23], [-6.47, 9.75, 33.23], [-5.56, 3.89, 33.25], [-1.52, 1.78, 33.28], [0.51, 3.25, 33.27], [-7.56, 2.36, 33.27], [-7.49, 4.31, 32.03], [-10.46, 1.26, 32.09], [-8.42, 5.49, 31.87], [-9.55, 0.09, 31.87], [-1.57, 0.37, 31.44], [-9.0, 2.8, 31.31], [-8.35, 0.58, 31.3], [-7.61, 9.33, 31.16], [-9.57, 5.01, 31.15], [-7.6, 6.52, 31.32], [-0.71, 7.47, 52.58], [1.31, 8.99, 52.52], [-3.67, 8.28, 52.58], [-5.69, 6.76, 52.52], [-7.64, 7.87, 52.2], [-6.96, 0.24, 52.23], [-4.82, 7.73, 51.97], [0.44, 8.03, 51.98], [-5.78, 8.96, 51.75], [1.4, 6.79, 51.75], [-5.6, 5.33, 50.67], [-2.19, 7.88, 50.77], [-4.94, 1.08, 50.46], [-2.17, 4.48, 50.46], [0.01, 8.5, 50.57], [-4.39, 7.25, 50.57], [-3.52, 1.29, 50.47], [-3.59, 4.28, 50.47], [-1.57, 5.78, 50.47], [-2.81, 9.97, 50.47], [1.33, 6.88, 49.29], [-5.71, 8.87, 49.29], [0.37, 8.08, 49.15], [-4.76, 7.68, 49.15], [-7.64, 7.88, 48.52], [-6.96, 0.24, 48.49], [-3.58, 8.13, 48.5], [-5.54, 6.66, 48.54], [-0.8, 7.62, 48.5], [1.15, 9.09, 48.54], [-2.86, 10.15, 46.78], [-3.63, 1.45, 46.77], [-1.53, 5.6, 46.78], [-3.47, 4.11, 46.77], [-5.6, 5.33, 46.73], [-2.19, 7.88, 46.75], [-2.73, 5.15, 46.15], [-4.38, 0.42, 46.15], [-3.67, 6.31, 46.0], [-0.72, 9.44, 46.0], [-7.64, 7.88, 44.76], [-6.96, 0.24, 44.76], [-0.18, 8.76, 44.76], [-4.21, 7.0, 44.76], [-4.77, 0.88, 44.76], [-2.34, 4.68, 44.76], [1.25, 8.96, 44.76], [-5.64, 6.8, 44.76], [-3.64, 8.3, 44.76], [-0.74, 7.45, 44.76], [-0.72, 9.44, 43.53], [-3.67, 6.31, 43.53], [-4.38, 0.42, 43.38], [-2.73, 5.15, 43.38], [-5.6, 5.33, 42.8], [-2.19, 7.88, 42.77], [-1.53, 5.6, 42.74], [-3.47, 4.11, 42.76], [-2.86, 10.15, 42.75], [-3.63, 1.45, 42.76], [-0.81, 7.6, 41.02], [1.14, 9.09, 41.01], [-3.57, 8.15, 41.02], [-5.52, 6.66, 41.01], [-7.64, 7.88, 40.97], [-6.96, 0.24, 41.0], [-4.77, 7.69, 40.39], [0.38, 8.06, 40.39], [-5.71, 8.86, 40.24], [1.33, 6.89, 40.24], [-5.6, 5.33, 39.0], [-2.19, 7.88, 39.0], [-4.95, 1.12, 39.0], [-2.17, 4.45, 39.01], [-0.0, 8.52, 39.0], [-4.38, 7.23, 39.01], [-3.52, 1.32, 39.0], [-3.59, 4.25, 39.01], [-1.6, 5.76, 39.0], [-2.79, 9.99, 39.0], [1.33, 6.89, 37.77], [-5.71, 8.86, 37.77], [0.38, 8.06, 37.62], [-4.77, 7.7, 37.62], [-7.64, 7.88, 37.04], [-6.96, 0.24, 37.01], [-3.57, 8.15, 36.99], [-5.52, 6.66, 37.0], [-0.81, 7.6, 36.99], [1.14, 9.09, 37.0], [-2.85, 10.17, 35.28], [-3.61, 1.46, 35.24], [-1.52, 5.59, 35.24], [-3.49, 4.13, 35.25], [-5.59, 5.34, 35.23], [-2.17, 7.86, 35.25], [-2.71, 5.14, 34.62], [-4.38, 0.43, 34.63], [-3.66, 6.32, 34.49], [-0.72, 9.44, 34.48], [-7.67, 7.86, 33.17], [-6.98, 0.23, 33.28], [-0.18, 8.76, 33.26], [-4.17, 7.03, 33.28], [-4.8, 0.88, 33.25], [-2.36, 4.67, 33.22], [1.25, 8.99, 33.24], [-5.61, 6.85, 33.25], [-3.56, 8.32, 33.26], [-0.74, 7.45, 33.23], [-0.73, 9.43, 32.03], [-3.67, 6.36, 32.05], [-4.37, 0.44, 31.86], [-2.75, 5.18, 31.83], [-5.61, 5.43, 31.41], [-2.14, 7.83, 31.32], [-1.57, 5.65, 31.23], [-3.61, 4.21, 31.21], [-2.82, 10.1, 31.23], [-3.56, 1.45, 31.31]], "largest_force_eV_per_A": 0.065}, "notes_on_the_results": {"warnings": ["The joined cell has rearranged, moving an atom of Ag in Ag₂ZnSnS₄ by 3.2 Å, and another search could end elsewhere.", "The crystals have begun to react or mix, and the values include that. These atoms have lost at least half of their shortest bonds to their own crystal, and are bonded to the other: 1 Ag of Ag₂ZnSnS₄ (from S to O).", "Alone, the slab of Ag₂ZnSnS₄ has rearranged, moving an atom of Ag by 4.4 Å. Its bare levels are that slab's, and the work is measured against it.", "Alone, the slab of YBO₃ has rearranged, moving an atom of O by 1.5 Å. Its bare levels are that slab's, and the work is measured against it.", "The joined cell is the search's own, and wasn't started again from the lower bare film, so it may not be the lowest. A lower one would have a higher work, and could have another line-up and dipole.", "The comparison with measurements had each search's own bare slabs and joined cell, so it doesn't test a work that is found this way."]}, "run_times": ["structure search with the learned potential PET-MAD and D3 (352 atoms): 1,416 s on 16 vCPUs (Intel Xeon).", "r²SCAN+rVV10 potentials and edges of a bulk crystal in our DFT code, 2 runs (8 to 30 atoms): 5 to 10 s each on 16 vCPUs (AMD EPYC, Intel Xeon).", "HSE06 band edges of a bulk crystal in our DFT code (8 atoms): 12 s on 16 vCPUs (AMD EPYC).", "HSE06 band edges of a bulk crystal in our DFT code (30 atoms): 8 s on 60 vCPUs (AMD EPYC).", "r²SCAN+rVV10 relaxation of a slab in our DFT code, 5 runs (112 to 352 atoms): 155 to 1,835 s each on 16 vCPUs (Intel Xeon).", "r²SCAN+rVV10 single point of a slab in our DFT code, 5 runs (112 to 352 atoms): 47 to 831 s each on 16 vCPUs (AMD EPYC, Intel Xeon).", "r²SCAN+rVV10 relaxation of the film that starts from the table's slab in our DFT code (240 atoms): 927 s on 16 vCPUs (Intel Xeon).", "r²SCAN+rVV10 single point of the film that starts from the table's slab in our DFT code (240 atoms): 305 s on 16 vCPUs (Intel Xeon).", "HSE06 band edges of Ag₂ZnSnS₄, at listed points and over the zone, in our DFT code (8 atoms): 12 s on 16 vCPUs (AMD EPYC).", "HSE06 band edges of YBO₃, at listed points and over the zone, in our DFT code (30 atoms): 26 s on 16 vCPUs (AMD EPYC)."]}